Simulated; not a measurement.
{"formula": "Ca5Mo2N7", "space_group": "P-1", "property": "orbital make-up of the electronic states", "method": {"name": "r²SCAN, with Löwdin's projections of the states", "program": "our DFT code", "known_error": "In our tests on 61 crystals, our DFT code and VASP agreed within 0.05 eV on a centre and 1 point on a share nine times in ten, but another choice of orbitals often changes a share by 10 to 60% of itself, and typically moves a centre by 0.1 eV, or by 0.3 for an early metal's d and 0.7 for a metal's p."}, "notes": ["Our DFT code projects the states on free atoms' orbitals, made orthogonal by Löwdin's method, and our own script averages over energy, so counts and shares are approximate.", "A shell's centre is the mean energy of the middle 80% of its filled states, over all its element's atoms, and its marks are the means around their 10% and 90% points. Its count includes its share of the bonds, so a formally empty shell has one too.", "What a shell has below the lowest energy that is counted, as in the 2s bands of N, O and F, is left out, so its count can be short.", "Energies are from the valence-band top, and states are counted down to −12 eV. A shell may have gaps between its marks, so its centre is a mean and needn't be a level. Weight in a distant band can pull a mark far out, and the centre too.", "The shares of the highest filled and the lowest empty state are means over any states that are degenerate with them. Those within 0.3 eV can differ, since a flatter band nearby can outweigh that state.", "The rest of the states lies in shells that aren't named, such as most elements' outer s, or in no orbital, as between the atoms. Most metals' empty p shells aren't projected on, so their neighbours' counts and shares take in part of that weight.", "The empty d shell of Ca is projected on for the shares, and not for the counts.", "The d shell of Ca is wide enough to take in part of the neighbours' states, so its weight in the filled states can be too high.", "The remaining notes are on the crystal's structure and ground state.", "The gap in r²SCAN is typically 20 to 30% too narrow, by our tests."], "values": {"filled_shells": {"Mo 4d": {"electrons_per_atom": 4.0, "centre_eV": -4.33, "lower_mark_eV": -5.1, "upper_mark_eV": -2.3}, "N 2p": {"electrons_per_atom": 4.4, "centre_eV": -3.01, "lower_mark_eV": -4.7, "upper_mark_eV": -1.6}}, "shares_within_0.3_eV_of_the_valence_band_top_percent": {"Mo 4d": 52, "N 2p": 22, "Ca 3d": 14, "the rest": 12}, "shares_within_0.3_eV_of_the_conduction_band_bottom_percent": {"Mo 4d": 41, "Ca 3d": 32, "N 2p": 20, "the rest": 7}, "shares_of_the_highest_filled_state_percent": {"Mo 4d": 51, "N 2p": 24, "Ca 3d": 12, "the rest": 14}, "shares_of_the_lowest_empty_state_percent": {"Mo 4d": 50, "Ca 3d": 27, "N 2p": 17, "the rest": 7}}, "structure": {"cell": {"a": 6.145, "b": 8.923, "c": 8.942, "alpha": 63.99, "beta": 84.44, "gamma": 88.69}, "sites": [["Ca", "2i", 0.0974, 0.2081, 0.4298], ["Ca", "2i", 0.2065, 0.4211, 0.6431], ["Ca", "2i", 0.2446, 0.0168, 0.043], ["Ca", "2i", 0.3291, 0.6003, 0.1837], ["Ca", "2i", 0.4027, 0.8483, 0.7467], ["Mo", "2i", 0.0846, 0.3509, 0.0253], ["Mo", "2i", 0.3756, 0.7874, 0.4211], ["N", "2i", 0.0129, 0.5497, 0.8165], ["N", "2i", 0.0916, 0.8197, 0.9591], ["N", "2i", 0.134, 0.6756, 0.4015], ["N", "2i", 0.2619, 0.9516, 0.4759], ["N", "2i", 0.3685, 0.291, 0.0296], ["N", "2i", 0.4569, 0.1226, 0.7834], ["N", "2i", 0.457, 0.3579, 0.4117]], "relaxed_in": "r²SCAN", "starting_structure": "a guess, made by putting other elements into another crystal's structure, and relaxing or resizing it with learned potentials"}, "ground_state": {"method": "r²SCAN", "program": "our DFT code", "energy_above_hull_meV_per_atom": 11, "magnetic_order": "none"}, "run_times": {"this_property": ["Our DFT code, r²SCAN single point with density of states, 2 runs (28 atoms, 48 k-points, 441-point k-mesh for the density of states): 90 s to 1.7 min each on 16 vCPUs (AMD EPYC).", "Of these, the runs added for the analysis of the shells (methods run: r²SCAN) used 27 vCPU-minutes.", "Of these, the runs added for the analysis of the band edges (methods run: r²SCAN) used 24 vCPU-minutes.", "A calculation may also rest on runs that weren't added for it."]}}